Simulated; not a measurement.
{"series": "Substitutional Sb at the ⟨100⟩ edge dislocation in bcc elements", "what_changes": "the host", "about": "These values are gathered from the members' own records, and the series may have further members that aren't given here. A pair of members is compared in the methods that have both. The methods disagree on it if two put it in opposite orders, each by more than any stated margin, and it's otherwise too close to tell if one is within that margin. Signs are counted likewise. A percentage is null where the mean size is within the margin. Agreement between methods doesn't show that they're right.", "quantities": [{"quantity": "the binding energy at the best place found, in eV (positive for attraction)", "methods_and_checks": ["Plane-wave PAW DFT, on periodic arrays of dislocations 1 to 4 nm apart. PBEsol relaxed the structures, or RPBE those of Fe, Co and Ni, and the other methods are single points. This kind of calculation narrowly missed its check against measurements. r²SCAN gave 9 of 13 bindings within a factor of 1.5 (median error 18%), while H in Al, N in Fe, O in Ta and Ag in Al were 36 to 70% too weak. Differences between like cases had 13 of 16 signs right, but a median error of 53%, where 50% was allowed. That covers only the hosts Al, Fe, Ni, Cu, Ag, Ta and W."], "members": [{"member": "Mo", "PBEsol": 1.51, "r²SCAN": 1.48, "RPBE": 1.48}, {"member": "Ta", "PBEsol": 0.74, "r²SCAN": 0.8, "RPBE": 0.76}, {"member": "W", "PBEsol": 2.26, "r²SCAN": 2.28, "RPBE": 2.24}], "agreement": {"margin": 0.03, "all methods": {"on_each_member's_sign": {"agree": 3, "disagree": 0}, "on_each_pair's_order": {"agree": 3, "disagree": 0}}, "r²SCAN against PBEsol": {"on_each_member's_sign": {"agree": 3, "disagree": 0}, "on_each_pair's_order": {"agree": 3, "disagree": 0}, "mean_difference": 0.0167, "mean_absolute_difference_as_percent_of_the_mean_size": 2.4, "mean_absolute_difference_in_changes_between_members_as_percent_of_their_mean_size": 5.9}, "RPBE against PBEsol": {"on_each_member's_sign": {"agree": 3, "disagree": 0}, "on_each_pair's_order": {"agree": 3, "disagree": 0}, "mean_difference": -0.01, "mean_absolute_difference_as_percent_of_the_mean_size": 1.6, "mean_absolute_difference_in_changes_between_members_as_percent_of_their_mean_size": 3.3}}}]}